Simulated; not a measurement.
{"material": "Pm-3m ScAl₃(100) on Pna2₁ BiInO₃(110)", "family": "metals on semiconductors and insulators", "design": {"substrate": "BiInO3", "film": "ScAl3", "fit": 1}, "method": "One abrupt interface between two stoichiometric slabs in vacuum, at 0 K, with the film strained to the substrate. Indices are on the axes of each space group's standard setting. Each crystal was relaxed beforehand in r²SCAN+rVV10 in VASP. The learned potential PET-MAD ranked its faces and endings, and with D3 chose the arrangement, and but for magnetic metals and some other magnets set the film's thinning and inner displacements and each slab's far face, which DFT holds as they are. r²SCAN+rVV10 in our DFT code (PAW, 480 eV, dipole correction) relaxed up to 6 Å on each side of the interface, and the same atoms of each slab alone, for up to three pairs of endings. The values are those of the pair with the highest work of separation less the cost of its two cuts, which is the potential's less what the bare slabs gain in DFT. Band edges are those of the unstrained bulk crystals in HSE06, plus any spin–orbit shift, lined up by the atoms' potentials in each slab's middle, and followed to the interface along any field there. The spin–orbit shifts of BiInO₃ are HSE06's own, on that build. They're how far the whole zone's edges move, against the mean potential, when the coupling is turned on.", "check_against_measurements": {"summary": "The barriers were compared with published measurements on 249 pairs, whatever face was measured and with a pair's two barriers related by its measured gap, and were 0.45 eV off for electrons and 0.53 for holes (root mean square), with the largest misses on wide gaps. Their differences between two substrates under one metal beat predicting none, though for electrons only narrowly without the gaps of over 5 eV, but those between two metals on one substrate didn't: they were 0.44 eV off against 0.38, though 70% of those measured at 0.2 eV or more had the right sign. The works were compared with those of 62 pairs, mostly from liquid drops on ceramics or glass and then raised by 28% (the median by which the solid metals' calculated surface energies exceed their liquids' measured surface tensions), and were 0.76 J/m² too high on average, most of all on nitrides, SiC and diamond, and their differences were worse than predicting none (1.04 against 0.54 J/m²). The dipole is unchecked. Where two metals' barriers were calculated to differ by 0.65 eV or more, the measured difference was typically a third of that, so a ranking of metals is the calculation's, and may not hold in real contacts. The 25 electron barriers that were calculated at 0.6 eV or less, with 1.5 eV or more for holes, were 0.5 eV too low on average. About a fifth of the library was added after this comparison: most of its magnets, ordered alloys and semimetals, every crystal of over 24 atoms, and those with Pr, Nd or a noble gas. Eleven electron barriers with those metals, seven of them Cr's, were then 0.77 eV off, or 0.43 without Cr on BN, which was 2.2 eV too low. Three more were stopped unfinished.", "properties": {"electron barrier": {"bar": "missed, with an error in a change of substrate of 0.63 eV, against a bar of 0.40 and 1.31 for predicting no change", "least_change_taken_as_resolved": "0.65 eV"}, "hole barrier": {"bar": "missed, with an error in a change of substrate of 0.80 eV, against a bar of 0.40 and 1.71 for predicting no change", "least_change_taken_as_resolved": "0.8 eV"}}, "failed": {"a barrier's change between two metals on one substrate": "an error of 0.44 eV, against a bar of 0.40 and 0.38 for predicting no change", "work of separation": "an error in a change of 1.04 J/m², against a bar of 0.45 and 0.54 for predicting no change"}}, "known_limit": "Against measurements of liquid metals on crystals with a gap, this method's works of separation did worse than predicting no change. They are those of ideal, clean faces, and can be many times the measured ones, above all on diamond, SiC and nitrides.", "warnings": ["Nothing tests how far the two crystals would react in time, or whether this interface could be grown. Other faces, endings or oxygen contents can give very different values."], "caution": "Some of these results are doubtful; see the notes after them.", "substrate": {"formula": "BiInO3", "space_group": "Pna2_1", "lattice_lengths_A": [5.972, 5.618, 8.322], "face": "(110)", "cells_in_the_ending": 1, "outer_planes_before_relaxing": "Bi₂O₂, O₂ at 1.4 Å, O₂ at 1.7 Å, In₄O at 2.1 Å (the cut goes through a plane of Bi₄O₄, and leaves it partly filled, with Bi₂O₂)", "on_the_relaxed_bare_face": "each element's outermost atom lies at a depth of 0.0 Å for O, 0.0 Å for Bi and 1.9 Å for In", "hse06_gap_eV": 3.68, "r2scan_rvv10_gap_without_spin_orbit_coupling_eV": 3.42, "spin_orbit_coupling_included": true, "bare_ionisation_energy_eV": 5.93, "bare_electron_affinity_eV": 2.26}, "film": {"formula": "ScAl3", "space_group": "Pm-3m", "lattice_lengths_A": [4.079, 4.079, 4.079], "face": "(100)", "cells_in_the_ending": 1, "outer_planes_before_relaxing": "ScAl, Al₂ at 2.0 Å", "on_the_relaxed_bare_face": "each element's outermost atom lies at a depth of 0.0 Å for Sc and 0.1 Å for Al", "note": "The lattice lengths are the unstrained crystal's, and the bare levels the strained film's.", "bare_work_function_eV": 3.78}, "fit": "4 cells of ScAl₃(100) on 1 of BiInO₃(110), with [001] along [1-10], in 68.2 Å² and 148 atoms; the film is strained by +2.0% and +0.5% in the plane and −0.6% along its normal", "values": {"electron_barrier_eV": 0.96, "hole_barrier_eV": 2.72, "work_of_separation_J_per_m2": 2.7, "shortest_distance_across_A": 1.81, "interface_dipole_eV": 0.57}, "standard_errors": {"work_of_separation_J_per_m2": 0.52, "electron_barrier_eV": 0.18, "hole_barrier_eV": 0.18, "interface_dipole_eV": 0.15, "shortest_distance_across_A": 0.01}, "definitions": {"electron_barrier_eV": "The substrate's conduction edge less the Fermi level.", "hole_barrier_eV": "The Fermi level less the substrate's valence edge.", "work_of_separation_J_per_m2": "The energy to part the interface into two relaxed slabs, with the film still strained.", "shortest_distance_across_A": "The shortest distance between an atom of the substrate and one of the film.", "interface_dipole_eV": "How far joining raises the film's levels against the substrate's, from where a common vacuum level puts them.", "standard_errors": "Rough allowances for tied endings, a field in a slab, charge in r²SCAN's bands or a semimetal's gap on the k-mesh. They aren't statistical, and leave out the method's own error."}, "search": ["the learned potential PET-MAD, with D3's dispersion, relaxed 48 placings of 6 pairs of endings, and has a work of separation of 1.74 J/m² for this one", "BiInO₃ ends, before relaxing and in one cell of its face, in Bi₂O₂, O₂ at 1.4 Å, O₂ at 1.7 Å, In₄O at 2.1 Å (the cut goes through a plane of Bi₄O₄, and leaves it partly filled, with Bi₂O₂)", "ScAl₃ ends, before relaxing and in one cell of its face, in ScAl, Al₂ at 2.0 Å"], "other_endings": ["in the same DFT with BiInO₃ ending in another arrangement of the same planes and ScAl₃ ending in Al₂, ScAl at 2.0 Å, which ranks 0.51 J/m² behind: electron barrier 1.49 eV, hole barrier 2.18 eV, dipole +0.38 eV and work of separation 2.35 J/m², with a bare ionisation energy of 6.25 eV for BiInO₃, a bare work function of 4.45 eV for ScAl₃ and Al–O nearest across (its joined cell's furthest atom, of Al, moved 2.13 Å; less sure, for a rearranged joined cell and the start of a reaction or of mixing)", "in the same DFT with ScAl₃ ending in Al₂, ScAl at 2.0 Å, which ranks 1.08 J/m² behind: electron barrier 1.32 eV, hole barrier 2.36 eV, dipole +0.87 eV and work of separation 1.66 J/m², with a bare work function of 4.45 eV for ScAl₃ and Al–O nearest across (its joined cell's furthest atom, of O, moved 1.63 Å; less sure, for a rearranged joined cell and the start of a reaction or of mixing)", "another pair of endings ties with the first, in this ranking or in the potential's alone, so its values could have come first"], "bonding": "shortest distance across 1.81 Å (Al–O, the film's atom first); contacts within 1.17 times their covalent radii and 0.7 Å of both atoms' shortest: Al–O 2.9 per nm² at 1.81–1.82 Å, Sc–O 13.2 per nm² at 1.94–2.19 Å, Al–Bi 5.9 per nm² at 2.71–2.97 Å", "structure": {"cell_A": [[8.199, 0.0, 0.0], [0.0, 8.322, 0.0], [0.0, 0.0, 46.08]], "symbols": "O O Bi Bi O O O O In In In In O O O O Bi Bi O O O O Bi Bi O O O O In In In In O O O O Bi Bi O O O O Bi Bi O O O O In In In In O O O O Bi Bi O O O O Bi Bi O O O O In In In In O O O O Bi Bi O O O O Bi Bi O O O O In In In In O O O O Bi Bi O O Al Al Sc Al Al Al Sc Al Al Al Sc Al Al Al Sc Al Al Al Sc Al Al Al Sc Al Al Al Sc Al Al Al Sc Al Al Al Sc Al Al Al Sc Al Al Al Sc Al Al Al Sc Al", "substrate_atoms": 100, "positions_from_the_learned_potential_A": [[3.09, 5.42, 6.93], [2.35, 2.66, 7.12], [1.26, 4.36, 6.95], [4.95, 4.16, 7.25], [5.38, 6.03, 8.15], [7.08, 3.83, 8.15], [5.21, 1.3, 8.69], [2.62, 8.1, 8.95], [3.25, 6.17, 8.9], [7.19, 1.91, 9.0], [7.24, 5.92, 9.07], [3.1, 1.83, 8.86], [3.98, 3.89, 9.14], [1.12, 5.33, 8.93], [7.49, 8.0, 9.51], [0.99, 1.92, 9.68], [1.2, 8.31, 10.67], [5.25, 0.14, 10.67], [6.73, 5.25, 11.0], [6.45, 1.98, 11.04], [3.69, 6.0, 10.99], [3.46, 1.42, 11.05], [4.79, 4.1, 11.26], [0.74, 4.08, 11.39], [0.89, 6.05, 12.31], [2.62, 3.88, 12.51], [0.85, 1.2, 12.65], [6.38, 8.03, 12.78], [7.02, 6.02, 13.06], [2.92, 1.86, 13.06], [2.93, 6.02, 13.06], [7.02, 1.86, 13.06], [7.67, 3.87, 13.34], [4.99, 5.37, 13.47], [3.16, 8.03, 13.72], [4.95, 1.94, 13.78], [5.1, 8.31, 14.86], [1.01, 8.31, 14.87], [2.39, 5.37, 15.06], [2.08, 1.94, 15.09], [7.62, 6.1, 15.12], [7.3, 1.2, 15.15], [0.49, 4.15, 15.34], [4.6, 4.15, 15.35], [4.75, 6.1, 16.43], [6.54, 3.87, 16.49], [4.7, 1.2, 16.74], [2.03, 8.03, 16.87], [2.67, 6.02, 17.15], [6.77, 1.86, 17.15], [6.78, 6.02, 17.15], [2.67, 1.86, 17.15], [3.32, 3.87, 17.43], [0.64, 5.37, 17.56], [7.01, 8.03, 17.81], [0.6, 1.94, 17.87], [0.75, 8.31, 18.95], [4.86, 8.31, 18.96], [6.24, 5.37, 19.15], [5.93, 1.94, 19.18], [3.27, 6.1, 19.22], [2.95, 1.2, 19.24], [4.34, 4.15, 19.43], [0.25, 4.15, 19.44], [0.4, 6.1, 20.52], [2.19, 3.87, 20.59], [0.35, 1.2, 20.84], [5.88, 8.03, 20.97], [6.52, 6.02, 21.24], [2.42, 1.86, 21.24], [2.43, 6.02, 21.24], [6.52, 1.86, 21.25], [7.17, 3.87, 21.52], [4.49, 5.37, 21.65], [2.65, 8.04, 21.95], [4.45, 1.9, 21.87], [4.56, 0.03, 23.0], [0.46, 0.05, 23.07], [1.84, 5.38, 23.24], [1.58, 1.92, 23.3], [7.14, 6.01, 23.33], [6.93, 1.48, 23.31], [0.0, 4.07, 23.43], [4.1, 4.06, 23.6], [4.24, 6.03, 24.64], [6.1, 3.9, 24.85], [4.24, 1.57, 24.66], [1.67, 8.06, 25.13], [2.21, 5.89, 25.36], [6.27, 1.86, 25.34], [6.28, 5.98, 25.31], [2.24, 1.87, 25.39], [2.68, 3.86, 25.38], [0.21, 5.82, 26.39], [6.88, 8.05, 25.31], [0.1, 2.01, 26.36], [0.17, 8.02, 26.87], [4.49, 8.07, 27.08], [2.47, 5.11, 27.98], [2.36, 2.11, 28.13], [2.39, 1.91, 39.15], [0.35, 8.15, 39.14], [0.34, 1.91, 37.07], [2.4, 8.15, 37.13], [2.4, 1.91, 35.05], [0.34, 8.15, 35.06], [0.31, 1.91, 33.05], [2.39, 8.15, 33.03], [2.41, 1.86, 31.13], [0.36, 8.19, 30.87], [0.15, 2.14, 28.46], [2.37, 0.13, 29.04], [6.49, 1.91, 39.15], [4.45, 8.15, 39.14], [4.44, 1.91, 37.07], [6.49, 8.15, 37.13], [6.5, 1.91, 35.05], [4.44, 8.15, 35.06], [4.49, 1.91, 33.06], [6.5, 8.15, 32.98], [6.54, 1.94, 30.93], [4.41, 8.16, 30.99], [4.52, 1.95, 28.95], [6.44, 8.07, 29.13], [2.39, 6.07, 39.15], [0.35, 3.99, 39.14], [0.34, 6.07, 37.07], [2.4, 3.99, 37.13], [2.4, 6.07, 35.05], [0.34, 3.99, 35.06], [0.32, 6.07, 33.02], [2.38, 3.99, 33.05], [2.35, 6.13, 31.07], [0.35, 3.94, 30.9], [0.61, 5.78, 28.65], [2.4, 3.7, 29.1], [6.49, 6.07, 39.15], [4.45, 3.99, 39.14], [4.44, 6.07, 37.07], [6.49, 3.99, 37.13], [6.5, 6.07, 35.05], [4.44, 3.99, 35.06], [4.46, 6.06, 33.03], [6.5, 3.99, 33.01], [6.5, 6.04, 30.89], [4.41, 3.96, 30.99], [4.14, 5.91, 28.91], [6.39, 4.07, 29.03]], "relaxed_positions_A": [[3.09, 5.42, 6.93], [2.35, 2.66, 7.12], [1.26, 4.36, 6.95], [4.95, 4.16, 7.25], [5.38, 6.03, 8.15], [7.08, 3.83, 8.15], [5.21, 1.3, 8.69], [2.62, 8.1, 8.95], [3.25, 6.17, 8.9], [7.19, 1.91, 9.0], [7.24, 5.92, 9.07], [3.1, 1.83, 8.86], [3.98, 3.89, 9.14], [1.12, 5.33, 8.93], [7.49, 8.0, 9.51], [0.99, 1.92, 9.68], [1.2, 8.31, 10.67], [5.25, 0.14, 10.67], [6.73, 5.25, 11.0], [6.45, 1.98, 11.04], [3.69, 6.0, 10.99], [3.46, 1.42, 11.05], [4.79, 4.1, 11.26], [0.74, 4.08, 11.39], [0.89, 6.05, 12.31], [2.62, 3.88, 12.51], [0.85, 1.2, 12.65], [6.38, 8.03, 12.78], [7.02, 6.02, 13.06], [2.92, 1.86, 13.06], [2.93, 6.02, 13.06], [7.02, 1.86, 13.06], [7.67, 3.87, 13.34], [4.99, 5.37, 13.47], [3.16, 8.03, 13.72], [4.95, 1.94, 13.78], [5.1, 8.31, 14.86], [1.01, 8.31, 14.87], [2.39, 5.37, 15.06], [2.08, 1.94, 15.09], [7.62, 6.1, 15.12], [7.3, 1.2, 15.15], [0.49, 4.15, 15.34], [4.6, 4.15, 15.35], [4.75, 6.1, 16.43], [6.54, 3.87, 16.49], [4.7, 1.2, 16.74], [2.03, 8.03, 16.87], [2.67, 6.02, 17.15], [6.77, 1.86, 17.15], [6.78, 6.02, 17.15], [2.67, 1.86, 17.15], [3.32, 3.87, 17.43], [0.64, 5.37, 17.56], [7.01, 8.03, 17.81], [0.6, 1.94, 17.87], [0.75, 8.31, 18.95], [4.86, 8.31, 18.96], [6.24, 5.37, 19.15], [5.93, 1.94, 19.18], [3.27, 6.1, 19.22], [2.95, 1.2, 19.24], [4.34, 4.15, 19.43], [0.25, 4.15, 19.44], [0.4, 6.1, 20.52], [2.19, 3.87, 20.59], [0.35, 1.2, 20.84], [5.88, 8.03, 20.97], [6.52, 6.02, 21.24], [2.42, 1.86, 21.24], [2.43, 6.02, 21.24], [6.52, 1.86, 21.25], [7.17, 3.87, 21.52], [4.49, 5.37, 21.65], [2.74, 8.04, 21.86], [4.48, 1.93, 21.89], [4.64, 0.03, 22.98], [0.47, -0.03, 22.97], [1.89, 5.45, 23.27], [1.61, 1.9, 23.24], [7.13, 6.1, 23.27], [6.88, 1.23, 23.36], [0.06, 4.16, 23.51], [4.14, 4.1, 23.58], [4.23, 5.94, 24.76], [6.08, 3.88, 24.67], [4.36, 1.54, 24.65], [1.3, 8.13, 24.96], [2.17, 6.24, 25.31], [6.31, 1.74, 25.4], [6.32, 6.04, 25.25], [2.38, 1.58, 25.26], [2.25, 3.6, 25.67], [0.18, 5.37, 25.69], [6.43, 8.0, 25.97], [-0.65, 2.46, 26.93], [-0.9, 7.36, 28.05], [3.28, 8.18, 27.52], [1.78, 5.13, 28.38], [1.29, 2.68, 28.71], [1.36, 1.96, 39.79], [-0.68, 8.2, 39.78], [-0.69, 1.96, 37.71], [1.36, 8.2, 37.77], [1.37, 1.96, 35.69], [-0.69, 8.2, 35.69], [-0.7, 1.96, 33.66], [1.36, 8.19, 33.64], [1.3, 1.88, 31.66], [-0.71, 8.19, 31.57], [-0.64, 1.95, 28.9], [1.36, -0.22, 29.74], [5.46, 1.96, 39.79], [3.42, 8.2, 39.78], [3.41, 1.96, 37.71], [5.46, 8.2, 37.77], [5.47, 1.96, 35.69], [3.41, 8.2, 35.69], [3.43, 1.96, 33.63], [5.46, 8.19, 33.63], [5.5, 1.98, 31.47], [3.44, 8.18, 31.6], [3.25, 2.09, 29.49], [5.33, 8.28, 29.67], [1.36, 6.12, 39.79], [-0.68, 4.03, 39.78], [-0.69, 6.12, 37.71], [1.36, 4.04, 37.77], [1.37, 6.12, 35.69], [-0.69, 4.04, 35.69], [-0.7, 6.12, 33.66], [1.36, 4.04, 33.68], [1.31, 6.16, 31.63], [-0.72, 4.06, 31.52], [0.85, 3.93, 26.97], [1.29, 4.14, 29.81], [5.46, 6.12, 39.79], [3.42, 4.03, 39.78], [3.41, 6.12, 37.71], [5.46, 4.04, 37.77], [5.47, 6.12, 35.69], [3.41, 4.04, 35.69], [3.42, 6.1, 33.65], [5.48, 4.05, 33.64], [5.51, 6.1, 31.49], [3.4, 4.05, 31.56], [3.33, 5.95, 29.4], [5.5, 4.07, 29.61]], "largest_force_eV_per_A": 0.024}, "notes_on_the_results": {"warnings": ["BiInO₃'s bare levels, and so the dipole, are those of its partly filled plane, and may be far from a real surface's. So may the line-up, where the crystals hardly bond.", "The joined cell has rearranged, moving an atom of O in BiInO₃ by 2.3 Å and an atom of Sc in ScAl₃ by 3.8 Å, and another search could end elsewhere.", "The crystals have begun to react or mix, and the values include that. These atoms have lost at least half of their shortest bonds to their own crystal, and are bonded to the other: 1 O of BiInO₃ (from In to Sc), 1 Bi of BiInO₃ (from O to Al), 1 Bi of BiInO₃ (from O to Sc), 1 O of BiInO₃ (from In to Al), 1 O of BiInO₃ (from Bi to Al) and 1 Sc of ScAl₃ (from Al to O).", "The comparison with measurements had no search of the whole zone, and took every spin–orbit shift from r²SCAN, so it doesn't test how the edges of BiInO₃ are found here."]}, "run_times": ["structure search with the learned potential PET-MAD and D3 (148 atoms): 631 s on 16 vCPUs (AMD EPYC).", "r²SCAN+rVV10 potentials and edges of a bulk crystal in our DFT code (20 atoms): 10 s on 16 vCPUs (AMD EPYC).", "HSE06 band edges of a bulk crystal in our DFT code (20 atoms): 13 s on 60 vCPUs (AMD EPYC).", "r²SCAN+rVV10 relaxation of a slab in our DFT code, 7 runs (48 to 148 atoms): 44 to 856 s each on 16 vCPUs (AMD EPYC, Intel Xeon).", "r²SCAN+rVV10 single point of a slab in our DFT code, 7 runs (48 to 148 atoms): 16 to 282 s each on 16 vCPUs (AMD EPYC, Intel Xeon).", "HSE06 band edges of BiInO₃, at listed points and over the zone, in our DFT code (20 atoms): 39 s on 16 vCPUs (Intel Xeon).", "HSE06 band edges of BiInO₃ over the zone, without and with spin–orbit coupling, each started from r²SCAN, in our DFT code (20 atoms): 426 s on 16 vCPUs (Intel Xeon)."]}